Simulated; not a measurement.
{"formula": "RaZnPH", "space_group": "P3m1", "property": "effective masses", "method": {"name": "r²SCAN without spin–orbit coupling or phonons, as the bare bands' conductivity masses, averaged over each edge's carriers at 300 K", "program": "The DFT code and BoltzTraP2 26.3.1", "known_error": "In our tests against HSE06 with spin–orbit coupling, r²SCAN's mean masses were 8% off for the electrons of 12 semiconductors and 13% off for the holes of nine, which were mostly too light."}, "notes": ["A carrier's mass is the harmonic mean over directions.", "The distance to the next band is the least at one k-point, among the states within 0.1 eV of the edge.", "Spin–orbit coupling on its heavy atoms can change the masses markedly.", "Spin–orbit coupling splits a degenerate valence top, and can make the holes' density-of-states mass lighter.", "The remaining notes are on the crystal's structure and ground state.", "Nearly all the compounds of Ra from which the hull is built are copies of like elements' compounds, so a missing competing phase is likelier than usual.", "The gap in r²SCAN is typically 20 to 30% too narrow, by our tests."], "values": {"electron_mass_mₑ": 0.22, "electron_masses_by_direction_mₑ": {"in the ab plane": 0.15, "along c": 2.2}, "electron_density_of_states_mass_mₑ": 0.36, "effective_density_of_conduction_states_at_300_K_per_cm3": 5.5e+18, "conduction_bottom_at": "Γ", "distance_to_the_next_conduction_band_eV": 2.27, "hole_mass_mₑ": 0.84, "hole_masses_by_direction_mₑ": {"in the ab plane": 0.6, "along c": 4.1}, "hole_density_of_states_mass_mₑ": 1.9, "effective_density_of_valence_states_at_300_K_per_cm3": 6.6e+19, "valence_top_at": "A", "distance_to_the_next_valence_band_eV": 0.0}, "structure": {"cell": {"a": 4.282, "c": 5.24}, "sites": [["Ra", "1a", 0, 0, 0], ["Zn", "1b", "1/3", "2/3", 0.4668], ["P", "1c", "2/3", "1/3", 0.5443], ["H", "1b", "1/3", "2/3", 0.14]], "relaxed_in": "r²SCAN", "starting_structure": "a guess, made by putting other elements into another crystal's structure, with its cell estimated from like compounds, by learned potentials and a fit to DFT's volumes"}, "ground_state": {"method": "r²SCAN", "program": "dft", "energy_above_hull_meV_per_atom": 0, "magnetic_order": "none"}, "notes_on_the_results": {"notes": ["Two bands meet at the valence top, to within 5 meV."]}, "run_times": {"this_property": ["r²SCAN single point with band energies, 5 runs (4 atoms, 135 k-points): from 7 s (bands at 94 k-points) to 28 s (bands at 320 k-points) on 4 vCPUs (Intel Xeon), summing to 95 s.", "BoltzTraP2, band interpolation and Boltzmann transport (4 atoms, 4 bands, 588 irreducible k-points): 9 s on 4 vCPUs (Intel Xeon).", "Together these used 6.9 vCPU-minutes."]}}